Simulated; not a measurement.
{"property": "local vibrational modes of a defect", "host": "α-quartz SiO₂", "formula": "SiO2", "defect": "C on a site of O paired with C on a site of Si", "symbol": "C_O–C_Si", "charge": "0", "space_group_of_the_host": "P3_221", "series": ["Local modes of C on a site of O paired with another defect, in α-quartz SiO₂", "Local modes of C_O–C_Si in α-quartz SiO₂, by charge", "Local modes of C_O–C_Si(0) across hosts"], "method": "Every value is calculated by DFT, and not measured, in the plane-wave PAW program VASP 6.6.1, and is in the meta-GGA r²SCAN unless it's under another method's name. The cell has 72 sites, on the lattice of r²SCAN in our DFT code, with one mean-value k-point, a cutoff of 500 eV and the PAW files C_GW_new, O_GW_new and Si. Each run began with a rough one in PBEsol. The form and spin that it starts from were the lowest at this charge in HSE06, in a search of many sites, shapes and spins in our DFT code, on an earlier build, in which this charge is stable for some Fermi levels. That leaves out states whose carrier spreads into the host's bands. Such a search misses a lower form in about 4% of cases. r²SCAN relaxed that start, and moved each light atom (C#2 and C#1) by ±0.02 Å along three axes. The other force constants began as the perfect supercell's in r²SCAN, with guessed springs for new bonds. Those that a local mode needs were then calculated, by further moves along it, until at least 95% of it lay along calculated moves. That analysis is by our own code. To compare methods, the screened hybrid HSE06 and the GGAs PBEsol and RPBE were each set to relax the defect in that cell, and to move it there along the highest of those modes, up to three (only the highest of a degenerate set), allowing for a small change in their shape. All keep that one lattice. Each method's own would change its values. There is no dispersion term, spin–orbit coupling, temperature or zero-point expansion of the lattice.", "lab_check": "For modes of heavier atoms, r²SCAN passed a check against 45 measured lines in semiconductors, with none in an oxide. It found no mode for one. Its harmonic values of the rest were 2.0% off on average and 9% at worst, and its changes between defects in one host were 8% off, with the right sign in 269 of the 270 that were over 3%. HSE06 was about 2% off, and PBEsol and RPBE 3 to 4% too low. Over both H and heavier atoms, 45 isotope shifts were 4.6% off. Most of the measured lines were read in abstracts, reviews and tables, and no mode in a gap of the host's bands was among them.", "known_error": "In 95 defects in oxides, nitrides and other crystals with wide gaps, a cell of about twice this size changed local modes by 0.5% on average and 2.6% at most, but for one that relaxed otherwise. A 2×2×2 k-mesh changed those of about 120 defects by 0.2% on average and 3% at most. Harder PAW files at 950 eV changed 115 defects' modes by 0.5% on average and 7% at most. Moving every atom changed three defects' by at most 0.2%. A mode near a band's edge can count as local in one cell and not in another, and one can be missed if it's weakly localised, above all in a gap, or if it lies mostly on a displaced neighbour. Under 1,000 cm⁻¹ HSE06's values, which come from its forces, are now and then rough. ", "definitions": "A local mode here lies outside the perfect crystal's phonon bands (over 1% above their top, or in a gap and 2.5% clear of them), and has at least 30% of its kinetic energy on the light atoms and their neighbours. The defect's other atoms may have modes of their own, which are given apart, and only where they were calculated and lie over 2% above the bands. The point group is that of the atoms within about 3 Å of the defect, to 0.05 Å. Modes that it makes degenerate are given as one, at their mean, since the cell's shape and its k-points can split them, and can lower the point group too. Wavenumbers are harmonic unless they're called anharmonic, and are for each element's commonest isotope. Whether a mode shows in infrared absorption or Raman scattering isn't calculated. A light atom's force constants and own wavenumbers are with every other atom held, along its three principal axes, and aren't lines of a spectrum. Its quartiles are those of the wavenumbers among which its kinetic energy along that axis is shared once all atoms move. Inside the host's bands these are rough, since they rest mostly on the perfect crystal's force constants, and are no sharp lines. A small v is a vacancy.", "structure_in_r²SCAN": {"shape": "One C lies 0.45 Å from a 4-fold site of Si, with 2 O at 1.33 to 1.34 Å and 1 C at 1.36 Å. One C lies 0.94 Å from a 4-fold site of Si, with 1 C at 1.36 Å, 1 O at 1.40 Å and 1 Si at 1.89 Å. A 2-fold site of O is empty, 1.85 Å from the C and 1.32 Å from the C. Those two atoms are 1.36 Å apart.", "point_group": "C1", "atoms_Å": {"C#1": "0.000 0.000 0.000", "C#2": "0.249 -0.120 1.333", "O#3": "0.642 -0.637 -0.975", "O#4": "-1.041 0.718 -0.431", "O#5": "-0.845 0.199 2.143", "Si#6": "1.938 -0.275 2.157", "O#7": "3.118 -0.394 1.053", "O#8": "5.752 -0.090 1.419", "Si#9": "1.217 -2.123 -1.381", "Si#10": "-2.464 0.029 2.334"}, "largest_force_left_eV/Å": 0.01}, "electrons_in_r²SCAN": {"net_spin_μB": 0, "least_gap_within_one_spin_at_the_k_point_eV": 3.79, "energies_of_other_net_spins_above_it_unrelaxed_eV": {"2 μB": 2.75}}, "top_of_the_host's_phonon_bands_in_r²SCAN": "1226 cm⁻¹, from the force constants of a perfect cell of 144 sites. Those lack the long-range field of the longest longitudinal optical waves, which may lie higher, or in a gap. Without that field a gap among the optical bands can also close, and a mode in it then isn't listed.", "local_modes": [{"r²SCAN_wavenumber_cm⁻¹": 1622, "degeneracy": 1, "lies": "32% above the host's phonon bands", "motion": "It's shared by C#1 and C#2.", "shares_of_its_kinetic_energy": {"C#1": 0.59, "C#2": 0.33, "O#3": 0.04, "O#4": 0.02}, "moves_for_a_longest_of_1": {"C#1": "-0.20 0.05 -0.98", "C#2": "0.06 -0.02 0.75", "O#3": "-0.07 0.11 0.17", "O#4": "0.11 -0.09 0.09", "O#5": "0.10 -0.02 -0.06"}, "changes_of_bonds_with_those_moves": {"C#1–C#2": 1.75, "C#2–O#5": -0.51, "C#2–Si#6": -0.37, "C#1–O#3": -0.81, "C#1–O#4": -0.66}, "direction_of_C#1's_move": "12° from the c axis", "isotopes_in_r²SCAN": [{"change": "¹³C in place of ¹²C at C#2 and C#1", "wavenumber_cm⁻¹": 1564, "shift_cm⁻¹": -58.3}], "by_method_cm⁻¹": {"r²SCAN": 1622, "HSE06": 1672, "PBEsol": 1607, "RPBE": 1568}, "methods'_range_as_%_of_their_mean": 6.5}, {"r²SCAN_wavenumber_cm⁻¹": 1334, "degeneracy": 1, "lies": "9% above the host's phonon bands", "shares_of_its_kinetic_energy": {"C#1": 0.53, "O#3": 0.19, "O#4": 0.13}, "moves_for_a_longest_of_1": {"C#1": "-0.76 0.60 0.25", "C#2": "0.05 -0.02 0.11", "O#3": "0.26 -0.31 -0.33", "O#4": "0.31 -0.25 0.17", "O#5": "0.08 -0.01 -0.08", "O#8": "-0.06 0.00 -0.04"}, "changes_of_bonds_with_those_moves": {"C#2–O#5": -0.13, "C#2–Si#6": -0.11, "C#1–O#3": 1.35, "C#1–O#4": -1.27}, "direction_of_C#1's_move": "76° from the c axis", "isotopes_in_r²SCAN": [{"change": "¹³C in place of ¹²C at C#2 and C#1", "wavenumber_cm⁻¹": 1308, "shift_cm⁻¹": -26.8}], "by_method_cm⁻¹": {"r²SCAN": 1334, "HSE06": 1381, "PBEsol": 1330, "RPBE": 1299}, "methods'_range_as_%_of_their_mean": 6.1}, {"r²SCAN_wavenumber_cm⁻¹": 938, "degeneracy": 1, "lies": "in the gap between the host's phonon bands, from 861 to 1062 cm⁻¹", "shares_of_its_kinetic_energy": {"O#3": 0.26, "C#2": 0.2, "O#5": 0.12, "Si#9": 0.11, "C#1": 0.1, "Si#10": 0.06, "O#4": 0.05, "Si#6": 0.02}, "moves_for_a_longest_of_1": {"C#1": "0.47 -0.15 -0.52", "C#2": "-0.94 0.32 -0.08", "O#3": "0.39 -0.78 -0.41", "O#4": "0.04 -0.14 0.42", "O#5": "-0.56 -0.02 0.36", "Si#6": "0.22 -0.05 0.02", "Si#9": "-0.17 0.41 0.17", "Si#10": "0.35 -0.02 -0.10"}, "changes_of_bonds_with_those_moves": {"C#1–C#2": 0.13, "C#2–O#5": -0.12, "C#2–Si#6": 1.11, "C#1–O#3": 0.18}, "direction_of_C#2's_move": "85° from the c axis", "isotopes_in_r²SCAN": [{"change": "¹³C in place of ¹²C at C#2 and C#1", "wavenumber_cm⁻¹": 926, "shift_cm⁻¹": -12.1}, {"change": "¹⁸O in place of ¹⁶O at O#3", "wavenumber_cm⁻¹": 924, "shift_cm⁻¹": -14.5}], "by_method_cm⁻¹": {"r²SCAN": 938, "HSE06": 948, "PBEsol": 918, "RPBE": 899}, "methods'_range_as_%_of_their_mean": 5.3}], "light_atoms_in_r²SCAN": [{"atom": "C#2", "neighbours_Å": {"C#1": 1.361, "O#5": 1.398, "Si#6": 1.886}, "principal_axes": [{"axis": "0.20 -0.05 0.98", "force_constant_eV/Å²": 62.7, "own_wavenumber_cm⁻¹": 1192, "quartiles_cm⁻¹": [790, 1210, 1620]}, {"axis": "0.94 -0.29 -0.20", "force_constant_eV/Å²": 41.2, "own_wavenumber_cm⁻¹": 966, "quartiles_cm⁻¹": [780, 940, 1180]}, {"axis": "0.29 0.96 -0.01", "force_constant_eV/Å²": 9.02, "own_wavenumber_cm⁻¹": 452, "quartiles_cm⁻¹": [310, 400, 540]}]}, {"atom": "C#1", "neighbours_Å": {"O#3": 1.33, "O#4": 1.336, "C#2": 1.361}, "principal_axes": [{"axis": "-0.14 0.02 -0.99", "force_constant_eV/Å²": 77.8, "own_wavenumber_cm⁻¹": 1328, "quartiles_cm⁻¹": [800, 1620, 1620]}, {"axis": "0.79 -0.61 -0.12", "force_constant_eV/Å²": 53.7, "own_wavenumber_cm⁻¹": 1103, "quartiles_cm⁻¹": [800, 1330, 1330]}, {"axis": "-0.60 -0.80 0.07", "force_constant_eV/Å²": 14.2, "own_wavenumber_cm⁻¹": 567, "quartiles_cm⁻¹": [400, 630, 650]}]}], "bonds_by_method_Å": {"C#2–C#1": {"r²SCAN": 1.361, "HSE06": 1.355, "PBEsol": 1.366, "RPBE": 1.375}, "mean from C#1 to O#3 and O#4": {"r²SCAN": 1.333, "HSE06": 1.327, "PBEsol": 1.335, "RPBE": 1.343}}, "host_crystal": {"primitive_cell_Å": ["4.9192 0.0000 0.0000", "-2.4596 4.2602 0.0000", "0.0000 0.0000 5.4160"], "supercell_matrices": {"72 sites": [[-1, -2, -1], [1, 2, -1], [2, 0, -1]]}}, "run_times": ["r²SCAN relaxation, force constants and local modes, in VASP, in the small cell (72 atoms): 2,984 s on 16 vCPUs (AMD EPYC).", "HSE06 relaxation and displacements, in VASP, in the small cell (72 atoms): 4,949 s on 16 vCPUs (AMD EPYC).", "PBEsol relaxation and displacements, in VASP, in the small cell (72 atoms): 690 s on 16 vCPUs (AMD EPYC).", "RPBE relaxation and displacements, in VASP, in the small cell (72 atoms): 955 s on 16 vCPUs (AMD EPYC).", "r²SCAN single point at another spin, in VASP, in the small cell (72 atoms): 154 s on 16 vCPUs (AMD EPYC)."]}